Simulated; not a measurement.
{"material": "Im-3m Fe(100) on I4/mmm Ba₂ZnN₂(001)", "family": "metals on semiconductors and insulators", "design": {"substrate": "Ba2ZnN2", "film": "Fe", "fit": 1}, "method": "One abrupt interface between two stoichiometric slabs in vacuum, at 0 K, with the film strained to the substrate. Indices are on the axes of each space group's standard setting. Each crystal was relaxed beforehand in r²SCAN+rVV10 in VASP. The learned potential PET-MAD ranked its faces and endings, and with D3 chose the arrangement, and but for magnetic metals and some other magnets set the film's thinning and inner displacements and each slab's far face, which DFT holds as they are. r²SCAN+rVV10 in our DFT code (PAW, 480 eV, dipole correction) relaxed up to 6 Å on each side of the interface, and the same atoms of each slab alone, for up to three pairs of endings. The values are those of the pair with the highest work of separation less the cost of its two cuts, which is the potential's less what the bare slabs gain in DFT. Band edges are those of the unstrained bulk crystals in HSE06, plus any spin–orbit shift from r²SCAN in VASP, lined up by the atoms' potentials in each slab's middle, and followed to the interface along any field there.", "check_against_measurements": {"summary": "The barriers were compared with published measurements on 249 pairs, whatever face was measured and with a pair's two barriers related by its measured gap, and were 0.45 eV off for electrons and 0.53 for holes (root mean square), with the largest misses on wide gaps. Their differences between two substrates under one metal beat predicting none, though for electrons only narrowly without the gaps of over 5 eV, but those between two metals on one substrate didn't: they were 0.44 eV off against 0.38, though 70% of those measured at 0.2 eV or more had the right sign. The works were compared with those of 62 pairs, mostly from liquid drops on ceramics or glass and then raised by 28% (the median by which the solid metals' calculated surface energies exceed their liquids' measured surface tensions), and were 0.76 J/m² too high on average, most of all on nitrides, SiC and diamond, and their differences were worse than predicting none (1.04 against 0.54 J/m²). The dipole is unchecked. Where two metals' barriers were calculated to differ by 0.65 eV or more, the measured difference was typically a third of that, so a ranking of metals is the calculation's, and may not hold in real contacts. The 25 electron barriers that were calculated at 0.6 eV or less, with 1.5 eV or more for holes, were 0.5 eV too low on average. About a fifth of the library was added after this comparison: most of its magnets, ordered alloys and semimetals, every crystal of over 24 atoms, and those with Pr, Nd or a noble gas. Eleven electron barriers with those metals, seven of them Cr's, were then 0.77 eV off, or 0.43 without Cr on BN, which was 2.2 eV too low. Three more were stopped unfinished.", "properties": {"electron barrier": {"bar": "missed, with an error in a change of substrate of 0.63 eV, against a bar of 0.40 and 1.31 for predicting no change", "least_change_taken_as_resolved": "0.65 eV"}, "hole barrier": {"bar": "missed, with an error in a change of substrate of 0.80 eV, against a bar of 0.40 and 1.71 for predicting no change", "least_change_taken_as_resolved": "0.8 eV"}}, "failed": {"a barrier's change between two metals on one substrate": "an error of 0.44 eV, against a bar of 0.40 and 0.38 for predicting no change", "work of separation": "an error in a change of 1.04 J/m², against a bar of 0.45 and 0.54 for predicting no change"}}, "known_limit": "Against measurements of liquid metals on crystals with a gap, this method's works of separation did worse than predicting no change. They are those of ideal, clean faces, and can be many times the measured ones, above all on diamond, SiC and nitrides. Our DFT code often warns that a k-mesh, which is shifted off Γ, lacks the crystal's symmetry. For 107 bulk crystals with that warning, the HSE06 gaps were within 0.1 eV of VASP's. Its effect on the slabs is untested.", "warnings": ["Nothing tests how far the two crystals would react in time, or whether this interface could be grown. Other faces, endings or oxygen contents can give very different values."], "caution": "Some of these results are doubtful; see the notes after them.", "substrate": {"formula": "Ba2ZnN2", "space_group": "I4/mmm", "lattice_lengths_A": [4.146, 4.146, 12.914], "face": "(001)", "cells_in_the_ending": 1, "outer_planes_before_relaxing": "BaN, Zn at 2.0 Å", "on_the_relaxed_bare_face": "each element's outermost atom lies at a depth of 0.0 Å for Ba, 0.3 Å for N and 2.1 Å for Zn", "hse06_gap_eV": 1.18, "r2scan_rvv10_gap_without_spin_orbit_coupling_eV": 0.67, "spin_orbit_coupling_included": true, "bare_ionisation_energy_eV": 1.98, "bare_electron_affinity_eV": 0.8}, "film": {"formula": "Fe", "space_group": "Im-3m", "lattice_lengths_A": [2.855, 2.855, 2.855], "face": "(100)", "cells_in_the_ending": 1, "outer_planes_before_relaxing": "Fe, Fe at 1.4 Å, Fe at 2.9 Å", "note": "The lattice lengths are the unstrained crystal's, and the bare levels the strained film's.", "bare_work_function_eV": 3.74}, "fit": "2 cells of Fe(100) on 1 of Ba₂ZnN₂(001), with [011] along [010], in 17.2 Å² and 38 atoms; the film is strained by +2.7% and +2.7% in the plane and −2.9% along its normal", "values": {"electron_barrier_eV": 0.08, "hole_barrier_eV": 1.1, "work_of_separation_J_per_m2": 1.52, "shortest_distance_across_A": 1.91, "interface_dipole_eV": 2.87}, "standard_errors": {"electron_barrier_eV": 0.2, "hole_barrier_eV": 0.2, "interface_dipole_eV": 0.2}, "definitions": {"electron_barrier_eV": "The substrate's conduction edge less the Fermi level.", "hole_barrier_eV": "The Fermi level less the substrate's valence edge.", "work_of_separation_J_per_m2": "The energy to part the interface into two relaxed slabs, with the film still strained.", "shortest_distance_across_A": "The shortest distance between an atom of the substrate and one of the film.", "interface_dipole_eV": "How far joining raises the film's levels against the substrate's, from where a common vacuum level puts them.", "standard_errors": "Rough allowances for tied endings, a field in a slab, charge in r²SCAN's bands or a semimetal's gap on the k-mesh. They aren't statistical, and leave out the method's own error."}, "search": ["the learned potential PET-MAD, with D3's dispersion, relaxed 32 placings, and has a work of separation of 1.91 J/m² for this one", "Ba₂ZnN₂ ends, before relaxing and in one cell of its face, in BaN, Zn at 2.0 Å", "the potential has no spin, and was given Cr in place of Fe", "in the search, ferromagnetic Fe kept its bulk's structure throughout"], "other_endings": [], "bonding": "shortest distance across 1.91 Å (Fe–N, the film's atom first); contacts within 1.17 times their covalent radii and 0.7 Å of both atoms' shortest: Fe–N 5.8 per nm² at 1.91 Å, Fe–Ba 5.8 per nm² at 2.63 Å", "structure": {"cell_A": [[4.146, 0.0, 0.0], [0.0, 4.146, 0.0], [0.0, 0.0, 50.4]], "symbols": "Ba N Zn N Ba Ba N Zn N Ba Ba N Zn N Ba Ba N Zn N Ba Fe Fe Fe Fe Fe Fe Fe Fe Fe Fe Fe Fe Fe Fe Fe Fe Fe Fe", "substrate_atoms": 20, "positions_from_the_learned_potential_A": [[0.01, 4.14, 7.03], [2.08, 2.07, 7.42], [2.08, 2.07, 9.23], [2.07, 2.08, 11.04], [4.14, 4.14, 11.18], [2.07, 2.07, 13.62], [4.15, 4.15, 13.8], [0.0, 0.0, 15.62], [0.0, 0.0, 17.45], [2.07, 2.07, 17.63], [0.0, 0.0, 20.08], [2.07, 2.07, 20.26], [2.07, 2.07, 22.08], [2.07, 2.07, 23.91], [4.15, 4.15, 24.09], [2.08, 2.09, 26.45], [4.14, 4.12, 26.79], [4.14, 0.04, 28.59], [4.14, 0.26, 30.51], [2.07, 2.02, 30.0], [0.0, 0.52, 43.37], [0.0, 2.59, 41.98], [0.0, 0.52, 40.6], [0.0, 2.59, 39.21], [0.0, 0.52, 37.82], [0.0, 2.59, 36.44], [0.0, 0.52, 35.05], [0.0, 2.59, 33.67], [0.0, 0.52, 32.28], [2.07, 2.59, 43.37], [2.07, 0.52, 41.98], [2.07, 2.59, 40.6], [2.07, 0.52, 39.21], [2.07, 2.59, 37.82], [2.07, 0.52, 36.44], [2.07, 2.59, 35.05], [2.07, 0.52, 33.67], [2.07, 2.59, 32.28]], "relaxed_positions_A": [[0.01, 4.14, 7.03], [2.08, 2.07, 7.42], [2.08, 2.07, 9.23], [2.07, 2.08, 11.04], [4.14, 4.14, 11.18], [2.07, 2.07, 13.62], [4.15, 4.15, 13.8], [0.0, 0.0, 15.62], [0.0, 0.0, 17.45], [2.07, 2.07, 17.63], [0.0, 0.0, 20.08], [2.07, 2.07, 20.26], [2.07, 2.07, 22.08], [2.07, 2.07, 23.91], [4.15, 4.15, 24.09], [2.07, 2.09, 26.51], [4.15, 4.12, 26.74], [4.15, 0.08, 28.55], [4.15, 0.23, 30.38], [2.07, 2.15, 30.28], [-0.0, 0.42, 43.64], [-0.0, 2.49, 42.25], [-0.0, 0.42, 40.87], [-0.0, 2.49, 39.48], [-0.0, 0.42, 38.09], [-0.0, 2.49, 36.72], [-0.0, 0.4, 35.34], [-0.0, 2.44, 33.97], [0.0, 0.26, 32.29], [2.07, 2.49, 43.64], [2.07, 0.42, 42.25], [2.07, 2.49, 40.87], [2.07, 0.42, 39.48], [2.07, 2.49, 38.09], [2.07, 0.43, 36.72], [2.07, 2.51, 35.37], [2.07, 0.46, 33.95], [2.07, 2.59, 32.88]], "largest_force_eV_per_A": 0.076}, "notes_on_the_results": {"warnings": ["Alone, the slab of Ba₂ZnN₂ has states deep in its gap, as a face that isn't fully reconstructed does. Its bare levels, the dipole and the work may therefore be far from a real surface's, and so may the line-up where the crystals hardly bond.", "The Fermi level has reached r²SCAN's own conduction band, whose carriers hold it back, so the barriers are less sure. The edges are read just behind the relaxed atoms."]}, "run_times": ["structure search with the learned potential PET-MAD and D3 (38 atoms): 105 s on 16 vCPUs (AMD EPYC).", "r²SCAN+rVV10 potentials and edges of a bulk crystal in our DFT code (5 atoms): 5 s on 16 vCPUs (AMD EPYC).", "HSE06 band edges of a bulk crystal in our DFT code (5 atoms): 9 s on 16 vCPUs (Intel Xeon).", "r²SCAN+rVV10 relaxation of a slab in our DFT code, 2 runs (20 to 38 atoms): 371 to 3,917 s each on 16 vCPUs (Intel Xeon).", "r²SCAN+rVV10 single point of a slab in our DFT code, 2 runs (20 to 38 atoms): 127 to 1,740 s each on 16 vCPUs (Intel Xeon).", "r²SCAN+rVV10 relaxation of a slab in our DFT code (18 atoms): 66 s on 16 vCPUs (Intel Xeon).", "r²SCAN+rVV10 single point of a slab in our DFT code (18 atoms): 45 s on 16 vCPUs (Intel Xeon)."]}